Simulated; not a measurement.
{"material": "6H SiC(0001)B on P-3m1 SrMg₂N₂(0001)", "family": "junctions of semiconductors and insulators", "design": {"substrate": "SrMg2N2", "film": "SiC 6H", "fit": 1}, "method": "One abrupt interface between two stoichiometric slabs in vacuum, at 0 K, with the film strained to the substrate. Each crystal was relaxed beforehand in r²SCAN+rVV10 in VASP. The learned potential PET-MAD ranked its faces and endings, and with D3 chose the arrangement, and but for a ferromagnet set the film's thinning and inner displacements and each slab's far face, which DFT holds as they are. r²SCAN+rVV10 in our DFT code (PAW, 480 eV, dipole correction) relaxed up to 6 Å on each side of the interface, and the same atoms of each slab alone, for up to three pairs of endings. The values are those of the pair with the highest work of separation less what its two cuts cost in the potential. Band edges are those of the unstrained bulk crystals in HSE06, plus any spin–orbit shift from r²SCAN in VASP, lined up by the atoms' potentials in each slab's middle, and followed to the interface along any field there.", "check_against_measurements": {"summary": "The valence offsets were compared with published measurements on 103 pairs, whatever face was measured, and the conduction offsets on 40, many of them derived from measured gaps. They were 0.91 and 0.93 eV off (root mean square). Half of the valence offsets were within 0.38 eV, but 19 missed by over 1 eV, and the worst by 3.9 eV. Sorted afterwards, those with a face that is said to be made neutral by a partly filled plane, or with a warning of a field, did no better than predicting no change, and those with a gap of over 6 eV were about 1.2 eV off. The work and the dipole are unchecked. About a fifth of the library was added after this comparison: most of its magnets, ordered alloys and semimetals, every crystal of over 24 atoms, and those with Pr, Nd or a noble gas.", "properties": {"valence offset": {"bar": "missed, with a mean error in a change of 0.92 eV, against a bar of 0.35 and 1.76 for predicting no change", "least_change_taken_as_resolved": "0.95 eV"}, "conduction offset": {"bar": "missed, with a mean error in a change of 0.70 eV, against a bar of 0.35 and 1.42 for predicting no change", "least_change_taken_as_resolved": "0.95 eV"}}}, "known_limit": "Where a line on other endings gives only their values, their warnings weren't printed. Such an ending may have a field, charge in its bands, next to no gap or rearranged atoms, as about half of those in a test of junctions did.", "warnings": ["Nothing tests whether the two crystals would react, or whether this interface could be grown. Other faces, endings or oxygen contents can give very different values."], "caution": "Some of these results are doubtful; see the notes after them.", "substrate": {"formula": "SrMg2N2", "space_group": "P-3m1", "lattice_lengths_A": [3.603, 3.603, 6.334], "face": "(0001)", "cells_in_the_ending": 1, "outer_planes_before_relaxing": "Mg, N at 0.6 Å, Sr at 2.3 Å", "hse06_gap_eV": 2.95, "spin_orbit_coupling_included": true, "bare_ionisation_energy_eV": 3.93, "bare_electron_affinity_eV": 0.99}, "film": {"formula": "SiC", "space_group": "P6_3mc (6H)", "lattice_lengths_A": [3.074, 3.074, 15.086], "face": "(0001)B", "cells_in_the_ending": 4, "outer_planes_before_relaxing": "Si, C₄ at 1.9 Å, Si₄ at 2.5 Å", "hse06_gap_eV": 2.91, "spin_orbit_coupling_included": false, "bare_ionisation_energy_eV": 6.04, "bare_electron_affinity_eV": 3.13}, "fit": "4 cells of SiC(0001)B on 3 of SrMg₂N₂(0001), with [2-1-10] along [1-100], in 33.7 Å² and 117 atoms; the film is strained by +1.5% and +1.5% in the plane and −0.2% along its normal", "values": {"valence_offset_eV": -0.91, "conduction_offset_eV": -0.94, "work_of_separation_J_per_m2": 2.79, "shortest_distance_across_A": 1.66, "interface_dipole_eV": 1.19, "alignment": "staggered (type II), with the lower conduction edge in SiC and the higher valence edge in SrMg₂N₂"}, "standard_errors": {"valence_offset_eV": 0.03, "conduction_offset_eV": 0.03, "interface_dipole_eV": 0.02}, "definitions": {"valence_offset_eV": "The film's valence edge less the substrate's.", "conduction_offset_eV": "The film's conduction edge less the substrate's.", "work_of_separation_J_per_m2": "The energy to part the interface into two relaxed slabs, with the film still strained.", "shortest_distance_across_A": "The shortest distance between an atom of the substrate and one of the film.", "interface_dipole_eV": "How far joining raises the film's levels against the substrate's, from where a common vacuum level puts them.", "standard_errors": "Rough allowances for tied endings, a field in a slab or charge in r²SCAN's bands. They aren't statistical, and leave out the method's own error."}, "search": ["the learned potential PET-MAD, with D3's dispersion, relaxed 30 placings of 3 pairs of endings, and has a work of separation of 2.89 J/m² for this one", "SrMg₂N₂ ends, before relaxing and in one cell of its face, in Mg, N at 0.6 Å, Sr at 2.3 Å", "SiC(0001)B is made neutral by a partly filled outer plane, and ends, before relaxing and in 4 cells of its face, in Si, C₄ at 1.9 Å, Si₄ at 2.5 Å"], "other_endings": ["in the same DFT with SiC ending in another arrangement of the same planes, which ranks 0.04 J/m² behind: valence offset −0.86 eV, conduction offset −0.89 eV, dipole +1.16 eV and work of separation 2.78 J/m²", "in the same DFT with SiC ending in C₃, Si₄ at 0.6 Å, C₄ at 2.5 Å, which ranks 1.32 J/m² behind: valence offset −0.91 eV, conduction offset −0.94 eV, dipole +2.60 eV and work of separation 1.70 J/m²", "another pair of endings ties with the first, in this ranking or in the potential's alone, so its values could have come first"], "bonding": "shortest distance across 1.66 Å (Si–N, the film's atom first); contacts within 1.17 times their covalent radii and 0.7 Å of both atoms' shortest: Si–N 3.0 per nm² at 1.66 Å, C–Mg 3.0 per nm² at 2.49 Å", "structure": {"cell_A": [[0.0, 6.24, 0.0], [-5.404, -3.12, 0.0], [0.0, 0.0, 53.76]], "symbols": "Mg N Sr N Mg Mg N Sr N Mg Mg N Sr N Mg Mg N Sr N Mg Mg N Sr N Mg Mg N Sr N Mg Mg N Sr N Mg Mg N Sr N Mg Mg N Sr N Mg Si Si Si C C C C Si Si Si Si C C C C Si Si Si Si C C C C Si Si Si Si C C C C Si Si Si Si C C C C Si Si Si Si C C C C Si Si Si Si C C C C Si Si Si Si C C C C Si Si Si Si C C C C Si", "substrate_atoms": 45, "positions_from_the_learned_potential_A": [[-1.8, 1.04, 6.9], [-3.6, 2.08, 7.48], [-3.59, 0.01, 9.25], [-1.8, 1.04, 11.04], [-3.6, 2.08, 11.59], [-1.8, 1.04, 13.24], [-3.6, 2.08, 13.81], [-3.6, 0.0, 15.58], [-1.8, 1.04, 17.36], [-3.6, 2.08, 17.92], [-1.81, 1.05, 19.6], [-3.61, 2.09, 20.13], [-3.59, -0.06, 21.93], [-1.79, 1.06, 23.46], [-3.59, 1.64, 24.38], [-3.6, -2.08, 6.9], [-0.0, 2.08, 7.48], [-5.39, -3.11, 9.25], [-3.6, 4.16, 11.04], [-0.0, 2.08, 11.59], [-3.6, -2.08, 13.24], [-0.0, 2.08, 13.81], [0.0, 0.0, 15.58], [-3.6, -2.08, 17.36], [-0.0, 2.08, 17.92], [-3.6, 4.16, 19.56], [-5.39, -1.04, 20.13], [-5.38, 3.13, 21.9], [-3.68, 4.06, 23.79], [-0.4, 2.32, 24.46], [-0.0, 4.16, 6.9], [-1.8, 5.2, 7.48], [-1.79, 3.13, 9.25], [-5.4, 1.04, 11.04], [-1.8, 5.2, 11.59], [-0.0, 4.16, 13.24], [-1.8, 5.2, 13.81], [-1.8, 3.12, 15.58], [-0.0, 4.16, 17.36], [-1.8, 5.2, 17.92], [-5.4, 1.03, 19.59], [-1.81, 5.2, 20.13], [-1.83, 3.16, 21.95], [-5.4, 1.05, 23.57], [-1.22, -0.64, 24.57], [-2.64, -0.61, 46.86], [-5.26, 0.89, 46.86], [-5.26, -2.12, 46.86], [-0.78, 5.62, 46.66], [-0.74, 2.5, 46.63], [-3.51, 0.91, 46.63], [-3.51, 4.1, 46.63], [-0.78, 5.63, 44.66], [-0.81, 2.5, 44.77], [-3.47, 0.97, 44.78], [-3.47, 4.04, 44.78], [-2.59, -0.61, 44.14], [-2.58, 2.51, 44.12], [-5.28, 0.94, 44.14], [-5.28, -2.17, 44.14], [-2.59, -0.61, 42.23], [-2.59, 2.51, 42.23], [-5.29, 0.95, 42.23], [-5.29, -2.17, 42.23], [-1.69, 0.94, 41.62], [-1.69, 4.06, 41.62], [-4.39, 2.5, 41.62], [-4.39, -0.62, 41.62], [-1.69, 0.95, 39.73], [-1.69, 4.07, 39.73], [-4.39, 2.51, 39.73], [-4.39, -0.61, 39.73], [-0.79, 5.62, 39.12], [-0.79, 2.5, 39.12], [-3.49, 0.94, 39.12], [-3.49, 4.06, 39.12], [-0.79, 5.62, 37.22], [-0.79, 2.5, 37.22], [-3.49, 0.94, 37.22], [-3.49, 4.06, 37.22], [-1.69, 0.94, 36.6], [-1.69, 4.06, 36.6], [-4.39, 2.5, 36.6], [-4.39, -0.62, 36.6], [-1.69, 0.94, 34.71], [-1.69, 4.06, 34.71], [-4.39, 2.5, 34.71], [-4.39, -0.62, 34.71], [-2.59, -0.62, 34.09], [-2.59, 2.5, 34.09], [-5.29, 0.94, 34.09], [-5.29, -2.18, 34.09], [-2.59, -0.61, 32.2], [-2.59, 2.51, 32.2], [-5.29, 0.95, 32.2], [-5.29, -2.17, 32.2], [-0.78, 5.63, 31.59], [-0.78, 2.51, 31.59], [-3.49, 0.95, 31.59], [-3.49, 4.07, 31.59], [-0.78, 5.62, 29.7], [-0.78, 2.51, 29.7], [-3.49, 0.95, 29.7], [-3.48, 4.06, 29.72], [-2.59, -0.61, 29.12], [-2.58, 2.51, 29.1], [-5.29, 0.94, 28.98], [-5.28, -2.18, 29.12], [-2.57, -0.55, 27.27], [-2.54, 2.45, 27.24], [-5.29, 0.95, 27.02], [-5.35, -2.2, 27.27], [-1.67, 0.93, 26.63], [-1.81, 4.1, 26.51], [-4.31, 2.59, 26.52], [-4.37, -0.72, 26.54], [-3.52, 4.12, 25.43]], "relaxed_positions_A": [[-1.8, 1.04, 6.9], [-3.6, 2.08, 7.48], [-3.59, 0.01, 9.25], [-1.8, 1.04, 11.04], [-3.6, 2.08, 11.59], [-1.8, 1.04, 13.24], [-3.6, 2.08, 13.81], [-3.6, 0.0, 15.58], [-1.8, 1.04, 17.36], [-3.6, 2.08, 17.92], [-1.8, 1.05, 19.59], [-3.6, 2.08, 20.14], [-3.59, -0.04, 21.91], [-1.79, 1.05, 23.46], [-3.59, 1.65, 24.38], [-3.6, -2.08, 6.9], [-0.0, 2.08, 7.48], [-5.39, -3.11, 9.25], [-3.6, 4.16, 11.04], [0.0, 2.08, 11.59], [-3.6, -2.08, 13.24], [0.0, 2.08, 13.81], [0.0, 0.0, 15.58], [-3.6, -2.08, 17.36], [0.0, 2.08, 17.92], [-3.6, 4.16, 19.56], [-5.4, -1.04, 20.14], [-5.39, 3.13, 21.88], [-3.66, 4.08, 23.84], [-0.37, 2.3, 24.42], [-0.0, 4.16, 6.9], [-1.8, 5.2, 7.48], [-1.79, 3.13, 9.25], [-5.4, 1.04, 11.04], [-1.8, 5.2, 11.59], [0.0, 4.16, 13.24], [-1.8, 5.2, 13.81], [-1.8, 3.12, 15.58], [0.0, 4.16, 17.36], [-1.8, 5.2, 17.92], [-5.4, 1.03, 19.58], [-1.8, 5.2, 20.14], [-1.82, 3.15, 21.92], [-5.39, 1.04, 23.56], [-1.27, -0.7, 24.51], [-2.65, -0.61, 46.93], [-5.27, 0.9, 46.93], [-5.26, -2.12, 46.93], [-0.79, 5.63, 46.73], [-0.75, 2.51, 46.69], [-3.51, 0.91, 46.7], [-3.52, 4.11, 46.7], [-0.79, 5.63, 44.73], [-0.82, 2.51, 44.84], [-3.47, 0.98, 44.84], [-3.48, 4.04, 44.84], [-2.59, -0.61, 44.2], [-2.59, 2.51, 44.19], [-5.29, 0.95, 44.2], [-5.29, -2.17, 44.2], [-2.59, -0.61, 42.3], [-2.59, 2.51, 42.3], [-5.3, 0.95, 42.3], [-5.3, -2.17, 42.3], [-1.69, 0.95, 41.68], [-1.69, 4.07, 41.68], [-4.4, 2.51, 41.68], [-4.4, -0.61, 41.68], [-1.69, 0.95, 39.79], [-1.69, 4.07, 39.79], [-4.4, 2.51, 39.79], [-4.4, -0.61, 39.79], [-0.79, 5.63, 39.18], [-0.79, 2.51, 39.18], [-3.5, 0.95, 39.18], [-3.5, 4.07, 39.18], [-0.79, 5.63, 37.29], [-0.79, 2.51, 37.29], [-3.5, 0.95, 37.29], [-3.5, 4.07, 37.29], [-1.7, 0.95, 36.66], [-1.7, 4.07, 36.66], [-4.4, 2.51, 36.66], [-4.4, -0.61, 36.66], [-1.69, 0.95, 34.78], [-1.69, 4.07, 34.78], [-4.4, 2.51, 34.78], [-4.4, -0.61, 34.78], [-2.59, -0.61, 34.16], [-2.59, 2.51, 34.16], [-5.3, 0.95, 34.16], [-5.3, -2.17, 34.16], [-2.59, -0.61, 32.27], [-2.59, 2.51, 32.27], [-5.3, 0.95, 32.27], [-5.3, -2.17, 32.27], [-0.79, 5.63, 31.66], [-0.79, 2.51, 31.66], [-3.49, 0.95, 31.66], [-3.49, 4.07, 31.66], [-0.8, 5.62, 29.76], [-0.79, 2.52, 29.75], [-3.51, 0.96, 29.75], [-3.5, 4.07, 29.78], [-2.61, -0.61, 29.17], [-2.59, 2.52, 29.16], [-5.3, 0.95, 29.02], [-5.29, -2.18, 29.18], [-2.58, -0.54, 27.31], [-2.55, 2.46, 27.29], [-5.3, 0.96, 27.04], [-5.36, -2.18, 27.32], [-1.68, 0.94, 26.69], [-1.82, 4.11, 26.56], [-4.32, 2.6, 26.56], [-4.37, -0.71, 26.58], [-3.53, 4.12, 25.49]], "largest_force_eV_per_A": 0.057}, "notes_on_the_results": {"warnings": ["The slab of SiC carries a field, by which its levels are put 0.24 eV lower at the interface than in its middle. The values are less sure for that.", "Alone, the slab of SiC has states deep in its gap, as a face that isn't fully reconstructed does. Its bare levels, the dipole and the work may therefore be far from a real surface's.", "The interface has rearranged, moving an atom of Si in SiC by 1.9 Å. The work includes that, and another search could end elsewhere."]}, "run_times": ["structure search with the learned potential PET-MAD and D3 (117 atoms): 358 s on 16 vCPUs (Intel Xeon).", "r²SCAN+rVV10 potentials and edges of a bulk crystal in our DFT code, 2 runs (5 to 12 atoms): 6 to 10 s each on 16 vCPUs (AMD EPYC).", "HSE06 band edges of a bulk crystal in our DFT code, 2 runs (5 to 12 atoms): 9 to 13 s each on 16 vCPUs (Intel Xeon).", "r²SCAN+rVV10 relaxation of a slab in our DFT code, 7 runs (45 to 117 atoms): 27 to 379 s each on 16 vCPUs (AMD EPYC, Intel Xeon).", "r²SCAN+rVV10 single point of a slab in our DFT code, 7 runs (45 to 117 atoms): 11 to 73 s each on 16 vCPUs (AMD EPYC)."]}